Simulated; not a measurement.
{"reaction": "Ni(CH2CHCH2)Cp + N2H4 → Ni(NH2NH)Cp + CH3CHCH2", "what": "Protolysis in the gas: the NH2NH of N2H4 takes the place of CH2CHCH2 on Ni, and that leaves with its H.", "abbreviations": {"Cp": "cyclopentadienyl, C5H5", "CH2CHCH2": "allyl"}, "about": "One reaction of two uncharged molecules in the gas. The first is a precursor for atomic layer or chemical vapour deposition, a fragment of one or the product of its earlier exchanges, and the other a co-reactant, etchant, by-product or radical that it may meet. Such reactions run where doses overlap, and are only analogues of those on a surface. The reaction was listed by rule, so the same pair may react faster in another way, and its molecules may never have been made. Each is taken as a monomer, though some, such as BH3 and many of Al's, dimerise. Formulas show which atoms are joined, and no multiple bonds.", "method": {"program": "PySCF 2.15.1, in Gaussian basis sets with density fitting. Elements beyond Kr have scalar-relativistic core potentials, and lighter ones no relativity.", "search": "The learned potential OrbMol-v2 searched each molecule's shapes, conformers and spins. It sought the path from random guesses with the bonds half made, and by drawing the free molecules together, and followed each saddle down on both sides. Isomers of one complex are taken to interconvert freely.", "structures": "The lowest few forms of each molecule and the lowest path's saddles were relaxed in ωB97X-D3(BJ), in def2-TZVP with def2-SVP on C and H. So were that path's intermediates, and the reactants' complex and the deepest one where the potential binds them by over 34 kJ/mol, in one whole spin. That functional also gave the harmonic vibrations (by finite differences), the dipoles, the Mayer bond orders and the Hirshfeld charges, whose free atoms are spherical, spin-restricted Hartree–Fock ones.", "energies": "Single points on those structures in def2-TZVPD, with no counterpoise correction. ωB97M-V is the main method, and each molecule has the spin that is lowest in it. Open shells are unrestricted, and so is a singlet saddle, pair's complex or molecule with a partly filled d shell, where ωB97X-D3(BJ) finds that lower. Those states were tested for stability only in that functional, from which the others start. The d⁰ molecules of Cr, Ru and Os were tested too, unless a doubt says otherwise, but are taken as open shells only where all four functionals prefer that by 8 kJ/mol or more, since exact exchange favours it. Other singlet molecules are restricted and untested. r²SCAN has no exact exchange, and usually puts barriers too low. Spin–orbit coupling is left out, but for the levels of free O, OH and halogen atoms, which are from separate first-order PBE0 runs in our DFT code.", "CCSD(T)": "On restricted Hartree–Fock orbitals with a frozen core, in def2-TZVPP, plus MP2's change on going to def2-QZVPP. It isn't extrapolated to a complete basis. Transition metals' outer s and p shells, and the d shells of Ga to Br and In to I, are correlated in these valence bases with no counterpoise correction, which overbinds their saddles and complexes (by up to 26 kJ/mol, or 39%, in a few tests in MP2).", "thermal_terms": "Ideal gases at 1 bar, of rigid rotors with unscaled harmonic vibrations, each in one conformer. The entropy of modes under about 100 cm⁻¹ is damped by Grimme's formula. All the methods share these terms.", "rates": "Transition-state theory from the free reactants over each saddle, with Eckart's tunnelling. That is in series with their meeting, as hard spheres 5 Å across, and with the products' parting, by detailed balance with such a meeting (or for a single product, with its falling apart at kT/h). They're forward rates, in the limit of high pressure, with any complex in a steady state. An error of 10 kJ/mol changes one eightfold at 300 °C. The shared entropies' error can be tenfold too, and isn't in the spread."}, "known_errors": ["Against measurements on small molecules, ωB97M-V missed three of our five marks. Its reaction enthalpies are off by 7 kJ/mol on average (8%) in 27 cases with no transition metal, which passed, and by 20 (24%) in 14 with one, which missed. Its 16 rates of abstraction are off threefold on average, which passed. Its 12 other rates are off twentyfold, and their changes between like cases by 106%, which missed. The worst are its only two of transition metals: Ti(NMe2)4 with NH3 is ten million times too slow, for no known reason, and Fe(CO)4 with H2, which changes spin, 20,000 times too fast. Its 20 activation energies are off by 7 kJ/mol (42%), which missed. In that order CCSD(T), which lacks that Ti case, is off by 6%, 16%, elevenfold, eightfold and 21%. Four more cases have no calculated rate. Nearly all the rates are of silanes and germanes, and none is of Mo, W, Ru, Rh or Ir, nor of an exchange between centres, a silylation, an addition to an oxo or a transfer of O.", "In 47 random cases with a rate, most of them small, a separate search from other random starts gave one over ten times higher in 1 (2%), by 300,000 times, and over ten times lower in 2.", "DFT refines only the potential's lowest saddle for a stage, unless that fails. "], "molecules": {"Ni(CH2CHCH2)Cp": {"spin": "singlet", "reacting_bonds": ["Ni–C 1.94 Å, order 0.55; summed over that group's 3 donor atoms, 1.96"], "charges_e": ["Ni +0.10"], "dipole_D": 0.98, "symmetry_number": 1}, "N2H4": {"spin": "singlet", "reacting_bonds": ["H–N 1.02 Å, order 0.99"], "dipole_D": 2.04, "symmetry_number": 2}, "Ni(NH2NH)Cp": {"spin": "singlet", "other_spins_over_it_kJ_mol": {"triplet": {"ωB97M-V": 16.1, "PW6B95-D3(BJ)": 15.2, "PBE0-D3(BJ)": 11.7, "r²SCAN-D4": 32.6}}, "reacting_bonds": ["Ni–N 1.85 Å, order 0.85; summed over that group's 2 donor atoms, 1.48"], "charges_e": ["Ni +0.10"], "dipole_D": 3.59, "symmetry_number": 1}, "CH3CHCH2": {"spin": "singlet", "reacting_bonds": ["H–C 1.10 Å, order 0.96"], "dipole_D": 0.39, "symmetry_number": 1}}, "reaction_enthalpy_at_298_K_kJ_mol": {"ωB97M-V": 21.7, "PW6B95-D3(BJ)": 20.5, "PBE0-D3(BJ)": 27.5, "r²SCAN-D4": 36.5, "CCSD(T)": 34.5, "range": "16.0 kJ/mol, 57% of their mean size", "signs": "agree"}, "of_which_zero_point_kJ_mol": -2.0, "reaction_entropy_at_298_K_J_mol_K": 23.9, "ωB97M-V_reaction_free_energy_at_1_bar_kJ_mol": {"100 °C": 12.8, "200 °C": 10.5, "300 °C": 8.2, "400 °C": 6.0}, "paths": [{"whole_spin": "singlet", "tries": 180, "path": "The lowest found. A lower one may exist.", "stages": [{"saddle_between": "the reactants' complex and the products' complex, by descents on the potential, whose saddle is like this one", "imaginary_mode_cm-1": "1447i", "enthalpy_over_the_free_reactants_at_298_K_kJ_mol": {"ωB97M-V": 75.1, "PW6B95-D3(BJ)": 74.7, "PBE0-D3(BJ)": 58.0, "r²SCAN-D4": 46.4, "range": "28.7 kJ/mol, 45% of their mean size", "signs": "agree"}, "of_which_zero_point_kJ_mol": -8.3, "entropy_at_298_K_J_mol_K": -161.0, "parting": ["Ni–C 2.06 Å, order 0.61; summed over that group's 3 donor atoms, 0.93", "H–N 1.38 Å, order 0.35"], "forming": ["Ni–N 1.87 Å, order 0.74; summed over that group's 2 donor atoms, 0.81", "H–C 1.33 Å, order 0.61"], "charge_on_the_first_reactants_atoms_e": -0.03, "structure_Å": "Ni 0.00 0.00 0.00; C -3.01 -0.84 0.80; H -3.09 -1.30 1.80; H -3.92 -0.93 0.20; C -2.32 0.41 0.76; H -2.62 1.14 0.00; C -1.18 0.71 1.52; H -0.98 0.10 2.41; H -0.87 1.76 1.60; C 0.95 1.83 -0.51; H 0.65 2.80 -0.13; C 1.93 0.97 0.09; H 2.48 1.17 1.01; C 1.99 -0.20 -0.69; H 2.61 -1.07 -0.51; C 1.08 -0.03 -1.82; H 0.92 -0.76 -2.61; C 0.50 1.25 -1.74; H -0.22 1.68 -2.43; N -0.63 -1.76 0.09; H -0.48 -2.29 -0.76; H -1.97 -1.52 0.31; N -0.13 -2.58 1.15; H 0.83 -2.31 1.34; H -0.65 -2.33 1.99"}]}], "rates": {"°C": [100, 200, 300, 400], "log10_rate_constant_cm3_per_molecule_and_s": {"ωB97M-V": [-24.7, -22.6, -21.1, -20.1], "PW6B95-D3(BJ)": [-24.6, -22.5, -21.1, -20.0], "PBE0-D3(BJ)": [-22.4, -20.7, -19.6, -18.7], "r²SCAN-D4": [-20.9, -19.5, -18.6, -17.9], "range": [3.8, 3.1, 2.5, 2.2]}, "ωB97M-V_log10_chance_per_collision": [-15.3, -13.3, -11.9, -10.8], "ωB97M-V_limited_at_300_°C_by": "a saddle", "ωB97M-V_tunnelling_factor_at_the_highest_saddle": [4.8, 2.5, 1.8, 1.6]}, "doubts": ["Some of these results are doubtful; see the notes after them."], "notes_on_the_results": {"doubts": ["CCSD(T) is unsure for Ni(CH2CHCH2)Cp, whose T1 diagnostic is 0.048.", "CCSD(T) is unsure for Ni(NH2NH)Cp, whose T1 diagnostic is 0.046."]}, "run_times": ["search over shapes, conformers and spins, with the learned potential OrbMol-v2, 4 runs (6 to 19 atoms): 16 to 191 s each on 4 vCPUs (AMD EPYC).", "ωB97X-D3(BJ) relaxations and vibrations, and single points in four functionals, in PySCF, 2 runs (16 to 19 atoms): 1,217 to 1,734 s each on 8 vCPUs (AMD EPYC, Intel Xeon).", "ωB97X-D3(BJ) relaxations and vibrations, and single points in four functionals, in PySCF, 2 runs (6 to 9 atoms): 35 to 117 s each on 4 vCPUs (AMD EPYC).", "search for a reaction's path, with the learned potential OrbMol-v2, 2 runs (25 atoms): 1,074 to 1,193 s each on 16 vCPUs (AMD EPYC).", "ωB97X-D3(BJ) saddle search and vibrations, and single points in four functionals, in PySCF (25 atoms): 3,034 s on 8 vCPUs (AMD EPYC).", "CCSD(T) in a triple-zeta basis, and MP2 in that and a quadruple-zeta one, in PySCF, 2 runs (16 to 19 atoms): 4,490 to 6,221 s each on 32 vCPUs (AMD EPYC, Intel Xeon).", "CCSD(T) in a triple-zeta basis, and MP2 in that and a quadruple-zeta one, in PySCF, 2 runs (6 to 9 atoms): 22 to 78 s each on 4 vCPUs (AMD EPYC, Intel Xeon)."]}